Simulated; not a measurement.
{"series": "Adsorption of the disubstituted silanes, SiH2X2, on Si(111), with one CH₃ on each top Si atom", "what_changes": "the group X", "about": "These values are gathered from the members' own records, and the series may have further members that aren't given here. A pair of members is compared in the methods that have both. The methods disagree on it if two put it in opposite orders, each by more than any stated margin, and it's otherwise too close to tell if one is within that margin. Signs are counted likewise. A percentage is null where the mean size is within the margin. Agreement between methods doesn't show that they're right.", "quantities": [{"quantity": "adsorption energy, in eV", "methods_and_checks": ["Plane-wave PAW DFT, with one adsorbate in a periodic slab's cell. A learned potential proposed the poses, r²SCAN+rVV10 relaxed the best, and the other functionals took its lowest structure, which they relaxed again on metals and left as it was elsewhere, so another form may be lower in them. Each value is for the lowest structure found in which the adsorbate stays whole, counted from the clean slab and the free adsorbate, and is negative for binding. A member that reacted in every start, or in effect in its lowest structure, is missing. Reactions weren't searched for and no barrier was calculated, so a member with no remark on a lower product may be only metastable too. Members can also differ in their cell, as each one's coverage shows, and unlike surfaces in their slab's thickness and in how fully they're ended."], "members": [{"member": "SiH2Cl2", "note": "0.9 per nm²; no bond to the surface; its class is unchecked against measurements", "r²SCAN+rVV10": -0.27, "rev-vdW-DF2": -0.25, "RPBE-D3": -0.25, "HSE06-D3": -0.31, "ωB97M-V": -0.3}, {"member": "SiH2I2", "note": "0.9 per nm²; no bond to the surface; its class is unchecked against measurements", "r²SCAN+rVV10": -0.35, "rev-vdW-DF2": -0.32, "RPBE-D3": -0.33, "HSE06-D3": -0.46, "ωB97M-V": -0.41}, {"member": "SiH2(NEt2)2", "note": "0.7 per nm²; no bond to the surface; its class is unchecked against measurements", "r²SCAN+rVV10": -0.55, "rev-vdW-DF2": -0.5, "RPBE-D3": -0.53, "HSE06-D3": -0.56, "ωB97M-V": -0.64}, {"member": "SiH2(NHtBu)2", "note": "0.7 per nm²; no bond to the surface; its class is unchecked against measurements", "r²SCAN+rVV10": -0.5, "rev-vdW-DF2": -0.47, "RPBE-D3": -0.48, "HSE06-D3": -0.53, "ωB97M-V": -0.58}], "agreement": {"margin": 0.05, "all methods": {"on_each_member's_sign": {"agree": 4, "disagree": 0}, "on_each_pair's_order": {"agree": 5, "disagree": 0, "too_close_to_tell": 1}}, "rev-vdW-DF2 against r²SCAN+rVV10": {"on_each_member's_sign": {"agree": 4, "disagree": 0}, "on_each_pair's_order": {"agree": 5, "disagree": 0, "too_close_to_tell": 1}, "mean_difference": 0.0325, "mean_absolute_difference_as_percent_of_the_mean_size": 7.8, "mean_absolute_difference_in_changes_between_members_as_percent_of_their_mean_size": 9.1}, "RPBE-D3 against r²SCAN+rVV10": {"on_each_member's_sign": {"agree": 4, "disagree": 0}, "on_each_pair's_order": {"agree": 5, "disagree": 0, "too_close_to_tell": 1}, "mean_difference": 0.02, "mean_absolute_difference_as_percent_of_the_mean_size": 4.8, "mean_absolute_difference_in_changes_between_members_as_percent_of_their_mean_size": 0.0}, "HSE06-D3 against r²SCAN+rVV10": {"on_each_member's_sign": {"agree": 4, "disagree": 0}, "on_each_pair's_order": {"agree": 5, "disagree": 0, "too_close_to_tell": 1}, "mean_difference": -0.0475, "mean_absolute_difference_as_percent_of_the_mean_size": 11.4, "mean_absolute_difference_in_changes_between_members_as_percent_of_their_mean_size": 31.3}, "ωB97M-V against r²SCAN+rVV10": {"on_each_member's_sign": {"agree": 4, "disagree": 0}, "on_each_pair's_order": {"agree": 5, "disagree": 0, "too_close_to_tell": 1}, "mean_difference": -0.065, "mean_absolute_difference_as_percent_of_the_mean_size": 15.6, "mean_absolute_difference_in_changes_between_members_as_percent_of_their_mean_size": 20.2}}}]}